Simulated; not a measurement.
{"formula": "RbGaSi3O8", "space_group": "P-1", "property": "elastic stiffness", "method": {"name": "r²SCAN, from the stresses under strains of about 1% with the atoms relaxed, at 0 K", "program": "dft", "known_error": "In our tests of r²SCAN on semiconductors and insulators without moments, the bulk modulus was typically 6% from the measured one (167 crystals), and the shear modulus 4%, mostly too high (57)."}, "notes": ["The constants are the independent ones, in Voigt's notation, with x along a and y in the plane of a and b.", "The first three moduli are a polycrystal's, as Hill's means of Reuss's and Voigt's bounds, and they give the sound speeds and the Debye temperature. The hydrostatic bulk modulus is a single crystal's, in the limit of zero pressure. The minimum conductivity is Cahill's estimate of what vibrations alone would carry in the same solid fully disordered, at high temperature, and isn't the crystal's.", "An elastically stable crystal can still have unstable vibrations.", "The remaining notes are on the crystal's structure and ground state.", "The gap in r²SCAN is typically 20 to 30% too narrow, by our tests."], "caution": "Some of these results are doubtful; see the notes after them.", "structure": {"cell": {"a": 7.326, "b": 7.764, "c": 8.073, "alpha": 111.08, "beta": 105.07, "gamma": 104.37}, "sites": [["Rb", "2i", 0.1442, 0.2958, 0.287], ["Ga", "2i", 0.2106, 0.8152, 0.2032], ["Si", "2i", 0.2387, 0.197, 0.8226], ["Si", "2i", 0.3308, 0.5995, 0.8453], ["Si", "2i", 0.3509, 0.8344, 0.6059], ["O", "2i", 0.0287, 0.1444, 0.8532], ["O", "2i", 0.199, 0.649, 0.9715], ["O", "2i", 0.2446, -0.0057, 0.6748], ["O", "2i", 0.257, 0.7158, 0.3746], ["O", "2i", 0.2712, 0.3583, 0.7369], ["O", "2i", 0.2756, 0.6612, 0.6719], ["O", "2i", 0.405, 0.0635, 0.2983], ["O", "2i", 0.4239, 0.2914, 0.0321]], "relaxed_in": "r²SCAN", "starting_structure": "a guess, made by putting other elements into another crystal's structure, and relaxing or resizing it with learned potentials"}, "values": {"bulk_modulus_GPa": 56.5, "shear_modulus_GPa": 27.2, "young_modulus_GPa": 70.3, "poisson_ratio": 0.29, "elastically_stable": true, "elastic_constants_GPa": {"C11": 138, "C12": 23.7, "C13": 20.2, "C22": 160, "C23": 52.3, "C33": 82.7, "C44": 30.9, "C55": 15.3, "C66": 22.5, "C14": 1.4, "C15": 1.5, "C16": -7.2, "C24": -15.3, "C25": -10.8, "C26": -18.4, "C34": -18.8, "C35": -12.9, "C36": -1.3, "C45": 7.4, "C46": -0.8, "C56": -1.9}, "density_g_per_cm3": 3.19, "hydrostatic_bulk_modulus_GPa": 49.1, "bulk_modulus_bounds_GPa": [49.1, 63.8], "shear_modulus_bounds_GPa": [21.7, 32.8], "universal_anisotropy_index": 2.9, "bulk_over_shear_modulus": 2.07, "young_moduli_along_x_y_z_GPa": [129, 111, 54.0], "linear_compressibilities_along_x_y_z_per_TPa": [5.06, 3.7, 11.6], "longitudinal_sound_speed_km_per_s": 5.39, "transverse_sound_speed_km_per_s": 2.92, "mean_sound_speed_km_per_s": 3.26, "debye_temperature_K": 396, "minimum_lattice_thermal_conductivity_W_per_m_K": 1.0}, "ground_state": {"method": "r²SCAN", "program": "dft", "energy_above_hull_meV_per_atom": 0, "magnetic_order": "none"}, "notes_on_the_results": {"notes": ["The crystal is so anisotropic that its polycrystal's shear modulus, and what follows from that, is only a rough guide."]}, "run_times": {"this_property": ["r²SCAN relaxation in a fixed cell for the elastic constants, 13 runs (26 atoms, 60 k-points): from 14 s (6 steps) to 66 s (4 steps) on 16 vCPUs, summing to 6.4 min."]}}